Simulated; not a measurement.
{"formula": "Hf5Sn3Se", "space_group": "P6_3/mcm", "property": "plasma frequency and Fermi velocity", "method": {"name": "r²SCAN", "program": "The DFT code and BoltzTraP2 26.3.1", "known_error": "In our tests on 28 metals, its plasma frequencies missed the measured ones by 13% in the median and were mostly too high, most of all in the magnets Fe and FeSn, at 1.7 and 2.6 times the measured."}, "notes": ["BoltzTraP2 interpolated the bands from 360 irreducible k-points. The sums over the Fermi surface are at 300 K, without spin–orbit coupling. The plasma frequency is Drude's, unscreened. All electrons are taken to have one mean free path λ, which isn't calculated. Correlations that make electrons heavier are left out."], "structure": {"cell": {"a": 8.517, "c": 5.98}, "sites": [["Hf", "4d", "1/3", "2/3", 0], ["Hf", "6g", 0.2655, 0, 0.25], ["Sn", "6g", 0.6052, 0, 0.25], ["Se", "2b", 0, 0, 0]], "relaxed_in": "r²SCAN", "starting_structure": "a guess, made by putting other elements into another crystal's structure, and relaxing or resizing it with learned potentials"}, "values": {"plasma_frequency_eV": 2.48, "rms_fermi_velocity_1e5_m_per_s": 3.8, "resistivity_times_mean_free_path_1e-16_ohm_m2": 33.7, "lowest_plasma_frequency_eV": 2.11, "highest_plasma_frequency_eV": 3.09, "resistivity_times_mean_free_path_along_best_axis_1e-16_ohm_m2": 22.2, "resistivity_times_mean_free_path_along_worst_axis_1e-16_ohm_m2": 45.4}, "ground_state": {"method": "r²SCAN", "program": "dft", "energy_above_hull_meV_per_atom": 0, "magnetic_order": "none"}, "notes_on_the_results": {"notes": ["The plasma frequency is 2.11 eV in the ab plane and 3.09 along c, with a root mean square of 2.48. On their own k-mesh, these sums have 0.34 states per eV and atom at the Fermi level.", "The resistivity times λ is 45.4 × 10⁻¹⁶ Ω m² in the ab plane and 22.2 along c, with a harmonic mean of 33.7."]}, "run_times": {"this_property": ["r²SCAN single point with band energies, 7 runs (18 atoms, 175 k-points): from 16 s (bands at 35 k-points) to 83 s (bands at 320 k-points) on 16 vCPUs, summing to 5.4 min.", "BoltzTraP2, band interpolation and Boltzmann transport, 4 runs (18 atoms, 8 bands): from 3 s (35 irreducible k-points) to 4 s (144 irreducible k-points) on 4 vCPUs (AMD EPYC), summing to 13 s.", "Together these used 88 vCPU-minutes."]}}